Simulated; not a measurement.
{"series": "The slip by 1/3[-1 2 -1 0] on (1 0 -1 0) in hcp Re, by biaxial strain", "what_changes": "the biaxial strain", "about": "These values are gathered from the members' own records, and the series may have further members that aren't given here. A pair of members is compared in the methods that have both. The methods disagree on it if two put it in opposite orders, each by more than any stated margin, and it's otherwise too close to tell if one is within that margin. Signs are counted likewise. A percentage is null where the mean size is within the margin. Agreement between methods doesn't show that they're right.", "quantities": [{"quantity": "the highest energy on the straight path, in mJ/m²", "methods_and_checks": [{"for": ["−2% of biaxial strain", "+2% of biaxial strain"], "about": "r²SCAN relaxed a member in the DFT code, with plane waves and PAW, and any other functional is a single point on that structure, scaled to its own volume but for HSE06 and TASK. The strain lies in the fault's plane, and the crystal is free along the normal. The energy of slip hasn't been checked against measurements. The effect of strain or of carriers hasn't been checked against measurements."}, {"for": ["none"], "about": "r²SCAN relaxed a member in the DFT code, with plane waves and PAW, and any other functional is a single point on that structure, scaled to its own volume but for HSE06 and TASK. The energy of slip hasn't been checked against measurements."}], "members": [{"member": "−2% of biaxial strain", "r2SCAN": 717.0, "PBEsol": 789.0, "RPBE": 710.0, "LDA": 809.0}, {"member": "none", "r2SCAN": 950.0, "PBEsol": 1020.0, "RPBE": 913.0, "LDA": 1041.0}, {"member": "+2% of biaxial strain", "r2SCAN": 1147.0, "PBEsol": 1212.0, "RPBE": 1089.0, "LDA": 1230.0}], "agreement": {"margin": 5.0, "all methods": {"on_each_member's_sign": {"agree": 3, "disagree": 0}, "on_each_pair's_order": {"agree": 3, "disagree": 0}}, "PBEsol against r2SCAN": {"on_each_member's_sign": {"agree": 3, "disagree": 0}, "on_each_pair's_order": {"agree": 3, "disagree": 0}, "mean_difference": 69.0, "mean_absolute_difference_as_percent_of_the_mean_size": 7.4, "mean_absolute_difference_in_changes_between_members_as_percent_of_their_mean_size": 1.6}, "RPBE against r2SCAN": {"on_each_member's_sign": {"agree": 3, "disagree": 0}, "on_each_pair's_order": {"agree": 3, "disagree": 0}, "mean_difference": -34.0, "mean_absolute_difference_as_percent_of_the_mean_size": 3.6, "mean_absolute_difference_in_changes_between_members_as_percent_of_their_mean_size": 11.9}, "LDA against r2SCAN": {"on_each_member's_sign": {"agree": 3, "disagree": 0}, "on_each_pair's_order": {"agree": 3, "disagree": 0}, "mean_difference": 88.7, "mean_absolute_difference_as_percent_of_the_mean_size": 9.5, "mean_absolute_difference_in_changes_between_members_as_percent_of_their_mean_size": 2.1}}}]}